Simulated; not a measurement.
{"formula": "Gd6Al2SiS14", "space_group": "P3", "property": "magnetic ordering temperature, exchange couplings and magnons", "method": {"name": "r²SCAN fit to collinear orders' energies, with a classical Monte Carlo", "program": "The DFT code and UppASD 6.0.2", "known_error": "Our tests had too few crystals with such spins to give its error."}, "notes": ["These values belong to the calculated collinear order, which may well not be the real one, and another order would have others.", "The couplings are from the energies of collinear orders, with the relaxed crystal held. 25 runs were made, in cells of up to 46 atoms. The k-meshes have 12 to 24 points.", "The model leaves out anisotropy, which can hold a collinear order against a small gain.", "The Curie–Weiss temperature is much rougher than an ordering temperature, and can have the wrong sign where couplings compete.", "A coupling's neighbours are the number of such pairs that an atom of its first site has, on average.", "With the same couplings, quantum spins S would have mean-field and Curie–Weiss temperatures (S + 1)/S times as large as these classical ones.", "The model leaves out the spins' dipolar energy, which matters where they order at a few kelvin.", "An element's sites are numbered as they come in the structure.", "The remaining notes are on the crystal's structure and ground state.", "The gap in r²SCAN is typically 20 to 30% too narrow, by our tests.", "r²SCAN can choose the wrong magnetic order, or give one to a crystal that really has none."], "caution": "Some of these results are doubtful; see the notes after them.", "structure": {"cell": {"a": 9.836, "c": 5.866}, "sites": [["Gd", "3d", 0.1082, 0.2992, 0], ["Gd", "3d", 0.4681, 0.4358, 0.5163], ["Al", "1a", 0, 0, 0.5871], ["Al", "1b", "1/3", "2/3", 0.7116], ["Si", "1c", "2/3", "1/3", 0.0944], ["S", "1a", 0, 0, 0.212], ["S", "1c", "2/3", "1/3", 0.7347], ["S", "3d", 0.0983, 0.5727, 0.9449], ["S", "3d", 0.183, 0.4263, 0.4818], ["S", "3d", 0.2393, 0.1476, 0.7405], ["S", "3d", 0.4399, 0.1886, 0.2378]], "relaxed_in": "r²SCAN", "starting_structure": "a guess, made by putting other elements into another crystal's structure, and relaxing or resizing it with learned potentials"}, "values": {"curie_temperature_K": null, "mean_field_temperature_K": null, "curie_weiss_temperature_K": -8.3, "model_keeps_the_order": false, "magnon_bandwidth_meV": null, "mean_spins_with_what_they_induce_μB": {"Gd1": 7.0, "Gd2": 7.0}, "chief_couplings": [{"pair": "Gd1–Gd2", "distance_Å": 4.2, "neighbours": 1, "spins": "33% opposed", "J_meV": -0.03}, {"pair": "Gd1–Gd2", "distance_Å": 4.28, "neighbours": 1, "spins": "33% opposed", "J_meV": -0.09}, {"pair": "Gd1–Gd2", "distance_Å": 4.33, "neighbours": 1, "spins": "33% opposed", "J_meV": -0.09}, {"pair": "Gd1–Gd2", "distance_Å": 4.41, "neighbours": 1, "spins": "33% opposed", "J_meV": -0.01}, {"pair": "Gd1–Gd2", "distance_Å": 5.43, "neighbours": 1, "spins": "opposed", "J_meV": -0.2}, {"pair": "Gd1–Gd2", "distance_Å": 5.54, "neighbours": 1, "spins": "opposed", "J_meV": -0.02}, {"pair": "Gd1–Gd2", "distance_Å": 6.84, "neighbours": 1, "spins": "opposed", "J_meV": 0.03}, {"pair": "Gd1–Gd2", "distance_Å": 6.92, "neighbours": 1, "spins": "opposed", "J_meV": 0.06}, {"pair": "Gd1–Gd1", "distance_Å": 4.47, "neighbours": 2, "spins": "67% opposed", "J_meV": 0.07}, {"pair": "Gd1–Gd1", "distance_Å": 5.47, "neighbours": 2, "spins": "67% opposed", "J_meV": -0.79}, {"pair": "Gd2–Gd2", "distance_Å": 4.52, "neighbours": 2, "spins": "67% opposed", "J_meV": 0.07}, {"pair": "Gd2–Gd2", "distance_Å": 5.46, "neighbours": 2, "spins": "67% opposed", "J_meV": -1.14}, {"pair": "Gd2–Gd2", "distance_Å": 5.87, "neighbours": 2, "spins": "parallel", "J_meV": -0.02}]}, "ground_state": {"method": "r²SCAN", "program": "dft", "energy_above_hull_meV_per_atom": 0, "magnetic_order": "ferrimagnetic", "kind_of_order_is_decided_in_this_method": false}, "notes_on_the_results": {"notes": ["They are fitted to E = −Σ J e·e over pairs of unit vectors, so a positive J favours parallel spins. There are 16 couplings, out to 7.0 Å, which take in those of longer bonds. Of the couplings, 3 are too small to tell from none, and taken as none. The fit misses the energies by 0.01 meV per spin, where those energies span 1.6 meV per spin. One of the orders lies 0.17 meV per spin below the calculated order.", "All of one atom's couplings add up to: Gd1 +0.54, Gd2 +0.73 meV. In such a sum each counts as positive where it favours this order. In the model, parallel spins lie 1.4 meV per spin above this order, with the structure held.", "Cooled in UppASD, the model ends in a spiral or canted state, 0.36 meV per spin below this order. That gain is 53.3% of the cooled state's energy. In that state the Gd2–Gd2 pairs at 5.46 Å that are parallel in this order have a mean cosine of −0.50, and the Gd1–Gd1 pairs at 5.47 Å that are parallel in this order have a mean cosine of −0.48.", "In a classical Monte Carlo (UppASD) the cooled state orders at 0.98 K, against 5.5 K in mean field. Since that state isn't the collinear order that was calculated, neither of its temperatures is given as a value.", "The remaining notes are on the crystal's structure and ground state.", "The magnetic order is undecided, since the lowest states are too close to rank with confidence. Its opposed Gd moments are equal, as in an antiferromagnet, and it counts as ferrimagnetic only because no symmetry relates their sites."]}, "run_times": {"this_property": ["r²SCAN single point, 23 runs (spin-polarised): from 16 s (23 atoms, 24 k-points) to 67 s (46 atoms, 12 k-points) on 16 vCPUs, summing to 16 min.", "r²SCAN single point, 2 runs (23 atoms, 24 k-points, spin-polarised): 68 to 73 s each on 4 vCPUs (Intel Xeon).", "UppASD, classical Heisenberg Monte Carlo temperature scan with the model's ground state (6 spins and 39 couplings per cell, supercells of some thousands of spins): 35 s on 16 vCPUs (AMD EPYC).", "Together these used 4.5 vCPU-hours."]}}